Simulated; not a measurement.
{"material": "Pm-3m NbO(110) on Pn-3m Cu₂O(110)", "family": "metals on semiconductors and insulators", "design": {"substrate": "Cu2O", "film": "NbO", "fit": 1}, "method": "One abrupt interface between two stoichiometric slabs in vacuum, at 0 K, with the film strained to the substrate. Indices are on the axes of each space group's standard setting. Each crystal was relaxed beforehand in r²SCAN+rVV10 in VASP. The learned potential PET-MAD ranked its faces and endings, and with D3 chose the arrangement, and but for magnetic metals and some other magnets set the film's thinning and inner displacements and each slab's far face, which DFT holds as they are. r²SCAN+rVV10 in our DFT code (PAW, 480 eV, dipole correction) relaxed up to 6 Å on each side of the interface, and the same atoms of each slab alone, for up to three pairs of endings. The values are those of the pair with the highest work of separation less the cost of its two cuts, which is the potential's less what the bare slabs gain in DFT. That pair's bare substrate is then looked up in a table, made once beforehand, of the slabs that this library's calculations relaxed for the same cut of that face. The lowest in the same cell and on the same k-mesh is taken, unless one on another mesh, or in a smaller cell that tiles this one, is clearly lower. Any with more paired anions is passed over. The table's slab is run as it stands, in this cell and on this k-mesh, and here it's 0.18 J/m² lower than the search's own. So the work of separation, the substrate's bare levels and the dipole are that slab's. The bare film is the search's own, and may not be its lowest. The field that carries the joined cell's band edges to the interface is still fitted with the search's own slab. Band edges are those of the unstrained bulk crystals in HSE06, plus any spin–orbit shift, lined up by the atoms' potentials in each slab's middle, and followed to the interface along any field there. The spin–orbit shifts of Cu₂O are from r²SCAN in VASP.", "check_against_measurements": {"summary": "The barriers were compared with published measurements on 249 pairs, whatever face was measured and with a pair's two barriers related by its measured gap, and were 0.45 eV off for electrons and 0.53 for holes (root mean square), with the largest misses on wide gaps. Their differences between two substrates under one metal beat predicting none, though for electrons only narrowly without the gaps of over 5 eV, but those between two metals on one substrate didn't: they were 0.44 eV off against 0.38, though 70% of those measured at 0.2 eV or more had the right sign. The works were compared with those of 62 pairs, mostly from liquid drops on ceramics or glass and then raised by 28% (the median by which the solid metals' calculated surface energies exceed their liquids' measured surface tensions), and were 0.76 J/m² too high on average, most of all on nitrides, SiC and diamond, and their differences were worse than predicting none (1.04 against 0.54 J/m²). The dipole is unchecked. Where two metals' barriers were calculated to differ by 0.65 eV or more, the measured difference was typically a third of that, so a ranking of metals is the calculation's, and may not hold in real contacts. The 25 electron barriers that were calculated at 0.6 eV or less, with 1.5 eV or more for holes, were 0.5 eV too low on average. About a fifth of the library was added after this comparison: most of its magnets, ordered alloys and semimetals, every crystal of over 24 atoms, and those with Pr, Nd or a noble gas. Eleven electron barriers with those metals, seven of them Cr's, were then 0.77 eV off, or 0.43 without Cr on BN, which was 2.2 eV too low. Three more were stopped unfinished.", "properties": {"electron barrier": {"bar": "missed, with an error in a change of substrate of 0.63 eV, against a bar of 0.40 and 1.31 for predicting no change", "least_change_taken_as_resolved": "0.65 eV"}, "hole barrier": {"bar": "missed, with an error in a change of substrate of 0.80 eV, against a bar of 0.40 and 1.71 for predicting no change", "least_change_taken_as_resolved": "0.8 eV"}}, "failed": {"a barrier's change between two metals on one substrate": "an error of 0.44 eV, against a bar of 0.40 and 0.38 for predicting no change", "work of separation": "an error in a change of 1.04 J/m², against a bar of 0.45 and 0.54 for predicting no change"}}, "known_limit": "Against measurements of liquid metals on crystals with a gap, this method's works of separation did worse than predicting no change. They are those of ideal, clean faces, and can be many times the measured ones, above all on diamond, SiC and nitrides.", "warnings": ["Nothing tests how far the two crystals would react in time, or whether this interface could be grown. Other faces, endings or oxygen contents can give very different values."], "caution": "Some of these results are doubtful; see the notes after them.", "substrate": {"formula": "Cu2O", "space_group": "Pn-3m", "lattice_lengths_A": [4.24, 4.24, 4.24], "face": "(110)", "cells_in_the_ending": 1, "outer_planes_before_relaxing": "Cu, Cu₂O₂ at 1.5 Å, Cu₂ at 3.0 Å (the cut goes through a plane of Cu₂, and leaves it partly filled, with Cu)", "on_the_relaxed_bare_face": "each element's outermost atom lies at a depth of 0.0 Å for Cu and 0.4 Å for O", "hse06_gap_eV": 1.95, "r2scan_rvv10_gap_without_spin_orbit_coupling_eV": 0.79, "spin_orbit_coupling_included": true, "bare_ionisation_energy_eV": 5.28, "bare_electron_affinity_eV": 3.33}, "film": {"formula": "NbO", "space_group": "Pm-3m", "lattice_lengths_A": [4.208, 4.208, 4.208], "face": "(110)", "cells_in_the_ending": 1, "outer_planes_before_relaxing": "NbO, NbO at 1.5 Å, Nb₂O₂ at 3.0 Å (the cut goes through a plane of Nb₂O₂, and leaves it partly filled, with NbO)", "on_the_relaxed_bare_face": "each element's outermost atom lies at a depth of 0.0 Å for O and 0.4 Å for Nb", "note": "The lattice lengths are the unstrained crystal's, and the bare levels the strained film's.", "bare_work_function_eV": 2.59}, "fit": "1 cell of NbO(110) on 1 of Cu₂O(110), with [001] along [001], in 25.4 Å² and 72 atoms; the film is strained by +0.8% and +0.8% in the plane and −0.5% along its normal", "values": {"electron_barrier_eV": 0.36, "hole_barrier_eV": 1.59, "work_of_separation_J_per_m2": 2.67, "shortest_distance_across_A": 2.04, "interface_dipole_eV": -1.1}, "standard_errors": {"electron_barrier_eV": 0.2, "hole_barrier_eV": 0.2, "interface_dipole_eV": 0.2}, "definitions": {"electron_barrier_eV": "The substrate's conduction edge less the Fermi level.", "hole_barrier_eV": "The Fermi level less the substrate's valence edge.", "work_of_separation_J_per_m2": "The energy to part the interface into two relaxed slabs, with the film still strained.", "shortest_distance_across_A": "The shortest distance between an atom of the substrate and one of the film.", "interface_dipole_eV": "How far joining raises the film's levels against the substrate's, from where a common vacuum level puts them.", "standard_errors": "Rough allowances for tied endings, a field in a slab, charge in r²SCAN's bands or a semimetal's gap on the k-mesh. They aren't statistical, and leave out the method's own error."}, "search": ["the learned potential PET-MAD, with D3's dispersion, relaxed 32 placings, and has a work of separation of 2.80 J/m² for this one, against its own bare slabs", "Cu₂O ends, before relaxing and in one cell of its face, in Cu, Cu₂O₂ at 1.5 Å, Cu₂ at 3.0 Å (the cut goes through a plane of Cu₂, and leaves it partly filled, with Cu)", "NbO ends, before relaxing and in one cell of its face, in NbO, NbO at 1.5 Å, Nb₂O₂ at 3.0 Å (the cut goes through a plane of Nb₂O₂, and leaves it partly filled, with NbO)"], "other_endings": [], "bonding": "shortest distance across 2.04 Å (Nb–O, the film's atom first); contacts within 1.17 times their covalent radii and 0.7 Å of both atoms' shortest: Nb–O 3.9 per nm² at 2.04 Å, Nb–Cu 19.7 per nm² at 2.70–3.30 Å", "structure": {"cell_A": [[4.24, 0.0, 0.0], [0.0, 5.996, 0.0], [0.0, 0.0, 50.4]], "symbols": "Cu Cu Cu O O Cu Cu Cu Cu O O Cu Cu Cu Cu O O Cu Cu Cu Cu O O Cu Cu Cu Cu O O Cu Cu Cu Cu O O Cu Cu Cu Cu O O Cu Cu Cu Cu O O Cu Nb O Nb O Nb Nb O O Nb O Nb Nb O O Nb O Nb Nb O O Nb O Nb O", "substrate_atoms": 48, "positions_from_the_learned_potential_A": [[1.82, 3.0, 7.7], [3.36, 4.6, 8.51], [3.36, 1.41, 8.51], [0.05, 3.0, 8.35], [2.24, 0.0, 8.38], [1.14, 0.0, 9.82], [0.92, 3.0, 10.01], [3.24, 1.52, 11.37], [3.24, 4.49, 11.36], [0.05, 0.01, 11.32], [2.15, 3.0, 11.39], [1.06, 3.0, 12.85], [1.06, 0.0, 12.85], [3.18, 4.5, 14.35], [3.18, 1.5, 14.35], [0.0, 3.0, 14.35], [2.12, 0.0, 14.35], [1.06, 0.0, 15.84], [1.06, 3.0, 15.84], [3.18, 1.5, 17.34], [3.18, 4.5, 17.34], [0.0, 0.0, 17.34], [2.12, 3.0, 17.34], [1.06, 3.0, 18.84], [1.06, 0.0, 18.84], [3.18, 4.5, 20.34], [3.18, 1.5, 20.34], [0.0, 3.0, 20.34], [2.12, 0.0, 20.34], [1.06, 0.0, 21.84], [1.06, 3.0, 21.84], [3.18, 1.5, 23.34], [3.18, 4.5, 23.34], [0.0, 0.0, 23.34], [2.12, 3.0, 23.34], [1.06, 3.0, 24.84], [1.06, 0.0, 24.84], [3.19, 4.52, 26.29], [3.2, 1.48, 26.29], [4.22, 3.0, 26.31], [2.11, 0.0, 26.34], [1.36, 0.0, 28.04], [1.24, 2.99, 27.65], [3.52, 1.34, 28.99], [3.49, 4.7, 29.0], [0.47, 0.01, 29.68], [2.54, 3.02, 28.93], [2.02, 5.62, 30.87], [2.14, 0.11, 42.29], [0.02, 0.35, 42.7], [0.03, 1.38, 40.96], [2.14, 4.53, 41.14], [2.15, 3.05, 39.72], [2.15, 0.05, 39.66], [0.03, 0.06, 39.49], [0.02, 3.13, 39.84], [0.04, 4.44, 38.15], [2.15, 1.52, 38.17], [2.15, 5.99, 36.68], [2.15, 2.95, 36.65], [0.04, 2.99, 36.67], [0.03, 5.97, 36.68], [0.01, 1.45, 35.19], [2.13, 4.5, 35.21], [2.17, 2.99, 33.77], [2.15, 0.03, 33.71], [0.03, 0.02, 33.62], [0.05, 3.06, 33.8], [4.18, 4.37, 32.22], [2.15, 1.48, 32.29], [2.23, 2.9, 30.92], [0.14, 2.88, 30.88]], "relaxed_positions_A": [[1.82, 3.0, 7.7], [3.36, 4.6, 8.51], [3.36, 1.41, 8.51], [0.05, 3.0, 8.35], [2.24, 0.0, 8.38], [1.14, 0.0, 9.82], [0.92, 3.0, 10.01], [3.24, 1.52, 11.37], [3.24, 4.49, 11.36], [0.05, 0.01, 11.32], [2.15, 3.0, 11.39], [1.06, 3.0, 12.85], [1.06, 0.0, 12.85], [3.18, 4.5, 14.35], [3.18, 1.5, 14.35], [0.0, 3.0, 14.35], [2.12, 0.0, 14.35], [1.06, 0.0, 15.84], [1.06, 3.0, 15.84], [3.18, 1.5, 17.34], [3.18, 4.5, 17.34], [0.0, 0.0, 17.34], [2.12, 3.0, 17.34], [1.06, 3.0, 18.84], [1.06, 0.0, 18.84], [3.18, 4.5, 20.34], [3.18, 1.5, 20.34], [0.0, 3.0, 20.34], [2.12, 0.0, 20.34], [1.06, 0.0, 21.84], [1.06, 3.0, 21.84], [3.18, 1.5, 23.34], [3.18, 4.5, 23.34], [0.0, 0.0, 23.34], [2.12, 3.0, 23.34], [1.06, 3.0, 24.84], [1.06, 0.0, 24.84], [3.19, 4.52, 26.31], [3.2, 1.49, 26.31], [4.23, 3.0, 26.32], [2.12, 0.01, 26.34], [1.38, 0.01, 28.04], [1.21, 3.04, 27.69], [3.51, 1.37, 29.07], [3.5, 4.68, 29.13], [0.49, 0.05, 29.65], [2.51, 3.02, 28.98], [2.01, 5.59, 30.95], [2.1, 0.08, 42.37], [-0.02, 0.32, 42.79], [-0.02, 1.35, 41.05], [2.1, 4.5, 41.22], [2.1, 3.02, 39.8], [2.1, 0.02, 39.74], [-0.01, 0.02, 39.57], [-0.02, 3.09, 39.92], [-0.01, 4.41, 38.23], [2.1, 1.49, 38.25], [2.11, 5.95, 36.77], [2.11, 2.92, 36.73], [-0.01, 2.95, 36.75], [-0.01, 5.94, 36.76], [-0.01, 1.41, 35.28], [2.11, 4.47, 35.31], [2.12, 3.01, 33.83], [2.12, -0.04, 33.76], [-0.0, -0.0, 33.71], [-0.0, 2.98, 33.86], [4.21, 4.33, 32.34], [2.12, 1.51, 32.39], [2.14, 2.89, 30.98], [0.07, 2.89, 30.93]], "largest_force_eV_per_A": 0.055}, "notes_on_the_results": {"warnings": ["Cu₂O's bare levels, and so the dipole, are those of its partly filled plane, and may be far from a real surface's. So may the line-up, where the crystals hardly bond.", "The Fermi level has reached r²SCAN's own conduction band, whose carriers hold it back, so the barriers are less sure. The edges are read just behind the relaxed atoms.", "Alone, the slab of Cu₂O has rearranged, moving an atom of Cu by 1.8 Å. Its bare levels are that slab's, and the work is measured against it.", "The method joins the film to the table's slab again only where under 0.5 J/m² of work is left, so this joined cell is the search's own, and may not be the lowest. A lower one would have a higher work, and could have another line-up and dipole.", "The comparison with measurements had each search's own bare slabs and joined cell, so it doesn't test a work that is found this way."]}, "run_times": ["structure search with the learned potential PET-MAD and D3 (72 atoms): 216 s on 16 vCPUs (AMD EPYC).", "r²SCAN+rVV10 potentials and edges of a bulk crystal in our DFT code (6 atoms): 6 s on 16 vCPUs (AMD EPYC).", "HSE06 band edges of a bulk crystal in our DFT code (6 atoms): 9 s on 16 vCPUs (AMD EPYC).", "r²SCAN+rVV10 relaxation of a slab in our DFT code, 3 runs (24 to 72 atoms): 23 to 442 s each on 16 vCPUs (AMD EPYC, Intel Xeon).", "r²SCAN+rVV10 single point of a slab in our DFT code, 3 runs (24 to 72 atoms): 18 to 213 s each on 16 vCPUs (AMD EPYC).", "r²SCAN+rVV10 single point of the table's slab in our DFT code (48 atoms): 168 s on 16 vCPUs (Intel Xeon).", "HSE06 band edges of Cu₂O, at listed points and over the zone, in our DFT code (6 atoms): 9 s on 16 vCPUs (AMD EPYC)."]}